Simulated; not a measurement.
{"formula": "Eu3US6", "space_group": "R-3", "property": "band gap", "method": {"name": "HSE06, without phonons or spin–orbit coupling", "program": "dft", "known_error": "In our tests HSE06 and r²SCAN disagreed on which magnets are half-metals, as on Co₂MnSi and Co₂FeSi, and we have no test of one spin's gap against measurement."}, "notes": ["HSE06 exaggerates a metal's splitting of the spins, and can make a half-metal of one that really has no such gap, or no moments.", "The calculation keeps the crystal's symmetry, so it could miss a gap that needs orbitals or charges to order, or atoms to pair.", "The remaining notes are on the crystal's structure and ground state.", "r²SCAN can make the volume of a compound of divalent Eu 5% too small.", "A partly filled 5f shell has several states in r²SCAN, and a calculation can end in one that is up to 0.1 eV per atom above the lowest, with another gap and another ranking of the magnetic orders.", "The ground state's moments on uranium are the spins alone, without the orbital moments that spin–orbit coupling brings. The real moments on uranium, and their order, may be quite different, or they may vanish.", "r²SCAN+rVV10 can give a metal moments that are too large, or that the real one lacks, and can choose the wrong order."], "caution": "Some of these results are doubtful; see the notes after them.", "values": {"band_gap_eV": 0.0, "gap_of_one_spin_eV": 3.49}, "structure": {"cell": {"a": 11.731, "c": 13.833}, "sites": [["Eu", "18f", 0.0499, 0.2713, 0.201], ["U", "3a", 0, 0, 0], ["U", "3b", 0, 0, 0.5], ["S", "18f", 0.0222, 0.2005, 0.3993], ["S", "18f", 0.0323, 0.1911, 0.8861]], "relaxed_in": "r²SCAN+rVV10", "starting_structure": "a guess, made by putting other elements into another crystal's structure, and relaxing or resizing it with learned potentials"}, "ground_state": {"method": "r²SCAN+rVV10", "program": "dft", "energy_above_hull_meV_per_atom": 38, "band_gap_eV": 0.0, "band_gap_with_spin_orbit_eV": 0.0, "magnetic_order": "ferromagnetic"}, "notes_on_the_results": {"notes": ["It is a half-metal in HSE06: the minority spin has a gap of 3.49 eV, with the Fermi level about 1.5 eV above the gap's lower edge.", "HSE06's state is the lower of two that were found with the d or f orbitals filled differently, by 73 meV per atom.", "In r²SCAN+rVV10 it is a half-metal too.", "The remaining notes are on the crystal's structure and ground state.", "r²SCAN puts europium's filled 4f states too high, which often closes a gap, and then makes its magnetic order unreliable. In that functional the crystal's electrons nearly fill whole bands, so the real one may well be a semiconductor. r²SCAN puts the filled 5f levels of uranium too high and the empty ones too low, which can close a gap, and then makes its magnetic order unreliable."]}, "run_times": {"this_property": ["HSE06 single point with band energies (20 atoms, 32 k-points, bands at 5 k-points, spin-polarised): 33 min on 16 vCPUs (Intel Xeon).", "HSE06 single point with band energies (20 atoms, 32 k-points, bands at 5 k-points, spin-polarised): 14 min on 32 vCPUs (Intel Xeon).", "PBEsol+U single point, 2 runs (20 atoms, 2×2×2 k-mesh, spin-polarised): 88 s to 2.7 min each on 4 vCPUs (Intel Xeon).", "PBEsol+U single point, 4 runs (20 atoms, 2×2×2 k-mesh, spin-polarised): 5.3 to 7.7 min each on 16 vCPUs (Intel Xeon), summing to 26 min.", "PBEsol+U search for the lowest filling of the orbitals (20 atoms, 2×2×2 k-mesh, spin-polarised, light settings): 9.4 min on 16 vCPUs (Intel Xeon).", "Together these used 26 vCPU-hours."]}}